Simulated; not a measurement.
{"series": "Selective deposition: CoCp₂ [bis(cyclopentadienyl)cobalt] on a layer of each inhibitor on bare Cu(111)", "what_changes": "the inhibitor", "about": "These values are gathered from the members' own records, and the series may have further members that aren't given here. A pair of members is compared in the methods that have both. The methods disagree on it if two put it in opposite orders, each by more than any stated margin, and it's otherwise too close to tell if one is within that margin. Signs are counted likewise. A percentage is null where the mean size is within the margin. Agreement between methods doesn't show that they're right.", "quantities": [{"quantity": "the whole precursor's adsorption energy on the full layer, in eV", "methods_and_checks": ["Plane-wave PAW DFT on slabs in the DFT code. Learned potentials proposed the structures, r²SCAN+rVV10 converged them, and any other method is a single point on those. Energies have no zero-point terms. Each member has the fastest of its searched reactions, by transition-state theory at 250 °C and 10 Pa, so the sort can change along the series. A product can fall back until its by-product leaves, or until a further step uses it up, which is assumed to take a second. An H atom that splits off an arriving molecule on a metal is assumed not to return. The layer is one packing in a small periodic cell, on an ideal slab, and a missing molecule repeats in every cell. A real layer has a range of gaps, and boundaries and dirt, and can spread aside to make room. A co-reactant can also change it, as by hydrolysing a silane's remaining ligands. So these numbers don't say whether a real film grows. No barrier in a layer has been checked against a measurement. Forty cases on layers were searched again, from another seed and with twice the effort. In r²SCAN+rVV10, 76 bound states moved by 0.06 eV on average (5% of the binding), and three were lower by 0.2 to 0.9 eV. 126 reactions' tops moved by 0.15 eV (13% of their mean distance from the gas's level): 12 were lower by 0.2 to 1.3 eV, and 14 higher by 0.2 to 1.0. So the fastest rate at 250 °C moved over a hundredfold on 17 of 75 faces. Both searches share their potentials and their rules for sites, and can miss the same path. These are calculated steps on ideal slabs, and no forecast of whether or where a film grows, even where the methods agree. A rule that we built on such steps called 22 of 50 published cases of selective deposition rightly (44%), where always saying “no selectivity” gets 25."], "members": [{"member": "AcOH [acetic acid]", "r²SCAN+rVV10": -0.44, "rev-vdW-DF2": -0.44, "optB88-vdW": -0.62}, {"member": "Hacac [acetylacetone (enol)]", "r²SCAN+rVV10": -0.72, "rev-vdW-DF2": -0.66, "optB88-vdW": -0.91}]}, {"quantity": "the energy of the fastest reaction's top on the full layer, from the reactants, in eV", "methods_and_checks": ["Plane-wave PAW DFT on slabs in the DFT code. Learned potentials proposed the structures, r²SCAN+rVV10 converged them, and any other method is a single point on those. Energies have no zero-point terms. Each member has the fastest of its searched reactions, by transition-state theory at 250 °C and 10 Pa, so the sort can change along the series. A product can fall back until its by-product leaves, or until a further step uses it up, which is assumed to take a second. An H atom that splits off an arriving molecule on a metal is assumed not to return. The layer is one packing in a small periodic cell, on an ideal slab, and a missing molecule repeats in every cell. A real layer has a range of gaps, and boundaries and dirt, and can spread aside to make room. A co-reactant can also change it, as by hydrolysing a silane's remaining ligands. So these numbers don't say whether a real film grows. No barrier in a layer has been checked against a measurement. Forty cases on layers were searched again, from another seed and with twice the effort. In r²SCAN+rVV10, 76 bound states moved by 0.06 eV on average (5% of the binding), and three were lower by 0.2 to 0.9 eV. 126 reactions' tops moved by 0.15 eV (13% of their mean distance from the gas's level): 12 were lower by 0.2 to 1.3 eV, and 14 higher by 0.2 to 1.0. So the fastest rate at 250 °C moved over a hundredfold on 17 of 75 faces. Both searches share their potentials and their rules for sites, and can miss the same path. These are calculated steps on ideal slabs, and no forecast of whether or where a film grows, even where the methods agree. A rule that we built on such steps called 22 of 50 published cases of selective deposition rightly (44%), where always saying “no selectivity” gets 25."], "members": [{"member": "AcOH [acetic acid]", "note": "The clean face's reaction CoCp₂ → CoC₅H₅* + C₅H₅* wasn't searched here. The products of scission of one of its C–H bonds didn't keep their bonds as DFT relaxed them. The products of scission of its Co–C₅H₅ bond didn't keep their bonds as DFT relaxed them. The products of an attack at the O that anchors the inhibitor, with a ligand going to the face's Cu didn't keep their bonds as DFT relaxed them."}, {"member": "Hacac [acetylacetone (enol)]", "note": "CoCp₂ → Co(C₅H₅)* + C₅H₅*. Its top is a constrained structure, and no saddle. Somewhere on its path inhibitors have moved across the face, with no barrier calculated for that.", "r²SCAN+rVV10": 0.66, "rev-vdW-DF2": 1.33, "optB88-vdW": 0.98}]}, {"quantity": "the whole precursor's adsorption energy on the layer with one molecule missing, in eV", "methods_and_checks": ["Plane-wave PAW DFT on slabs in the DFT code. Learned potentials proposed the structures, r²SCAN+rVV10 converged them, and any other method is a single point on those. Energies have no zero-point terms. Each member has the fastest of its searched reactions, by transition-state theory at 250 °C and 10 Pa, so the sort can change along the series. A product can fall back until its by-product leaves, or until a further step uses it up, which is assumed to take a second. An H atom that splits off an arriving molecule on a metal is assumed not to return. The layer is one packing in a small periodic cell, on an ideal slab, and a missing molecule repeats in every cell. A real layer has a range of gaps, and boundaries and dirt, and can spread aside to make room. A co-reactant can also change it, as by hydrolysing a silane's remaining ligands. So these numbers don't say whether a real film grows. No barrier in a layer has been checked against a measurement. Forty cases on layers were searched again, from another seed and with twice the effort. In r²SCAN+rVV10, 76 bound states moved by 0.06 eV on average (5% of the binding), and three were lower by 0.2 to 0.9 eV. 126 reactions' tops moved by 0.15 eV (13% of their mean distance from the gas's level): 12 were lower by 0.2 to 1.3 eV, and 14 higher by 0.2 to 1.0. So the fastest rate at 250 °C moved over a hundredfold on 17 of 75 faces. Both searches share their potentials and their rules for sites, and can miss the same path. These are calculated steps on ideal slabs, and no forecast of whether or where a film grows, even where the methods agree. A rule that we built on such steps called 22 of 50 published cases of selective deposition rightly (44%), where always saying “no selectivity” gets 25."], "members": [{"member": "AcOH [acetic acid]", "r²SCAN+rVV10": -0.81, "rev-vdW-DF2": -0.7, "optB88-vdW": -0.96}, {"member": "Hacac [acetylacetone (enol)]", "r²SCAN+rVV10": -1.06, "rev-vdW-DF2": -1.04, "optB88-vdW": -1.25}]}, {"quantity": "the energy of the fastest reaction's top on the layer with one molecule missing, from the reactants, in eV", "methods_and_checks": ["Plane-wave PAW DFT on slabs in the DFT code. Learned potentials proposed the structures, r²SCAN+rVV10 converged them, and any other method is a single point on those. Energies have no zero-point terms. Each member has the fastest of its searched reactions, by transition-state theory at 250 °C and 10 Pa, so the sort can change along the series. A product can fall back until its by-product leaves, or until a further step uses it up, which is assumed to take a second. An H atom that splits off an arriving molecule on a metal is assumed not to return. The layer is one packing in a small periodic cell, on an ideal slab, and a missing molecule repeats in every cell. A real layer has a range of gaps, and boundaries and dirt, and can spread aside to make room. A co-reactant can also change it, as by hydrolysing a silane's remaining ligands. So these numbers don't say whether a real film grows. No barrier in a layer has been checked against a measurement. Forty cases on layers were searched again, from another seed and with twice the effort. In r²SCAN+rVV10, 76 bound states moved by 0.06 eV on average (5% of the binding), and three were lower by 0.2 to 0.9 eV. 126 reactions' tops moved by 0.15 eV (13% of their mean distance from the gas's level): 12 were lower by 0.2 to 1.3 eV, and 14 higher by 0.2 to 1.0. So the fastest rate at 250 °C moved over a hundredfold on 17 of 75 faces. Both searches share their potentials and their rules for sites, and can miss the same path. These are calculated steps on ideal slabs, and no forecast of whether or where a film grows, even where the methods agree. A rule that we built on such steps called 22 of 50 published cases of selective deposition rightly (44%), where always saying “no selectivity” gets 25."], "members": [{"member": "AcOH [acetic acid]", "note": "CoCp₂ → C₁₀H₉Co* + H*, by C–H scission. Somewhere on its path inhibitors have moved across the face, with no barrier calculated for that.", "r²SCAN+rVV10": 1.12, "rev-vdW-DF2": 1.4, "optB88-vdW": 1.24}, {"member": "Hacac [acetylacetone (enol)]", "note": "CoCp₂ → C₁₀H₉Co* + H*, by C–H scission. Somewhere on its path inhibitors have moved across the face, with no barrier calculated for that.", "r²SCAN+rVV10": 0.12, "rev-vdW-DF2": 0.22, "optB88-vdW": 0.08}]}]}